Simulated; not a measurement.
{"material": "P-6m2 TaN(10-11) on I4/mmm BaO₂(001)", "family": "metals on semiconductors and insulators", "design": {"substrate": "BaO2", "film": "TaN P-6m2", "fit": 1}, "method": "One abrupt interface between two stoichiometric slabs in vacuum, at 0 K, with the film strained to the substrate. Indices are on the axes of each space group's standard setting. Each crystal was relaxed beforehand in r²SCAN+rVV10 in VASP. The learned potential PET-MAD ranked its faces and endings, and with D3 chose the arrangement, and but for magnetic metals and some other magnets set the film's thinning and inner displacements and each slab's far face, which DFT holds as they are. r²SCAN+rVV10 in our DFT code (PAW, 480 eV, dipole correction) relaxed up to 6 Å on each side of the interface, and the same atoms of each slab alone, for up to three pairs of endings. The values are those of the pair with the highest work of separation less the cost of its two cuts, which is the potential's less what the bare slabs gain in DFT. Band edges are those of the unstrained bulk crystals in HSE06, plus any spin–orbit shift from r²SCAN in VASP, lined up by the atoms' potentials in each slab's middle, and followed to the interface along any field there.", "check_against_measurements": {"summary": "The barriers were compared with published measurements on 249 pairs, whatever face was measured and with a pair's two barriers related by its measured gap, and were 0.45 eV off for electrons and 0.53 for holes (root mean square), with the largest misses on wide gaps. Their differences between two substrates under one metal beat predicting none, though for electrons only narrowly without the gaps of over 5 eV, but those between two metals on one substrate didn't: they were 0.44 eV off against 0.38, though 70% of those measured at 0.2 eV or more had the right sign. The works were compared with those of 62 pairs, mostly from liquid drops on ceramics or glass and then raised by 28% (the median by which the solid metals' calculated surface energies exceed their liquids' measured surface tensions), and were 0.76 J/m² too high on average, most of all on nitrides, SiC and diamond, and their differences were worse than predicting none (1.04 against 0.54 J/m²). The dipole is unchecked. Where two metals' barriers were calculated to differ by 0.65 eV or more, the measured difference was typically a third of that, so a ranking of metals is the calculation's, and may not hold in real contacts. The 25 electron barriers that were calculated at 0.6 eV or less, with 1.5 eV or more for holes, were 0.5 eV too low on average. About a fifth of the library was added after this comparison: most of its magnets, ordered alloys and semimetals, every crystal of over 24 atoms, and those with Pr, Nd or a noble gas. Eleven electron barriers with those metals, seven of them Cr's, were then 0.77 eV off, or 0.43 without Cr on BN, which was 2.2 eV too low. Three more were stopped unfinished.", "properties": {"electron barrier": {"bar": "missed, with an error in a change of substrate of 0.63 eV, against a bar of 0.40 and 1.31 for predicting no change", "least_change_taken_as_resolved": "0.65 eV"}, "hole barrier": {"bar": "missed, with an error in a change of substrate of 0.80 eV, against a bar of 0.40 and 1.71 for predicting no change", "least_change_taken_as_resolved": "0.8 eV"}}, "failed": {"a barrier's change between two metals on one substrate": "an error of 0.44 eV, against a bar of 0.40 and 0.38 for predicting no change", "work of separation": "an error in a change of 1.04 J/m², against a bar of 0.45 and 0.54 for predicting no change"}}, "known_limit": "Against measurements of liquid metals on crystals with a gap, this method's works of separation did worse than predicting no change. They are those of ideal, clean faces, and can be many times the measured ones, above all on diamond, SiC and nitrides. Our DFT code often warns that a k-mesh, which is shifted off Γ, lacks the crystal's symmetry. For 107 bulk crystals with that warning, the HSE06 gaps were within 0.1 eV of VASP's. Its effect on the slabs is untested.", "warnings": ["Nothing tests how far the two crystals would react in time, or whether this interface could be grown. Other faces, endings or oxygen contents can give very different values."], "caution": "Some of these results are doubtful; see the notes after them.", "substrate": {"formula": "BaO2", "space_group": "I4/mmm", "lattice_lengths_A": [3.79, 3.79, 6.813], "face": "(001)", "cells_in_the_ending": 1, "outer_planes_before_relaxing": "O, Ba at 0.7 Å, O at 1.5 Å", "on_the_relaxed_bare_face": "each element's outermost atom lies at a depth of 0.0 Å for O and 0.8 Å for Ba", "hse06_gap_eV": 3.86, "r2scan_rvv10_gap_without_spin_orbit_coupling_eV": 2.68, "spin_orbit_coupling_included": true, "bare_ionisation_energy_eV": 5.54, "bare_electron_affinity_eV": 1.68}, "film": {"formula": "TaN", "space_group": "P-6m2", "lattice_lengths_A": [2.931, 2.931, 2.881], "face": "(10-11)", "cells_in_the_ending": 1, "outer_planes_before_relaxing": "Ta, N at 0.3 Å, Ta at 1.9 Å, N at 2.2 Å", "on_the_relaxed_bare_face": "each element's outermost atom lies at a depth of 0.0 Å for Ta and 0.3 Å for N", "note": "The lattice lengths are the unstrained crystal's, and the bare levels the strained film's.", "bare_work_function_eV": 4.04}, "fit": "5 cells of TaN(10-11) on 4 of BaO₂(001), with [10-1-2] along [100], in 57.5 Å² and 142 atoms; the film is strained by +3.5% and −1.3% in the plane and −0.2% along its normal", "values": {"electron_barrier_eV": 2.25, "hole_barrier_eV": 1.61, "work_of_separation_J_per_m2": 6.95, "shortest_distance_across_A": 2.02, "interface_dipole_eV": 0.11}, "standard_errors": {}, "definitions": {"electron_barrier_eV": "The substrate's conduction edge less the Fermi level.", "hole_barrier_eV": "The Fermi level less the substrate's valence edge.", "work_of_separation_J_per_m2": "The energy to part the interface into two relaxed slabs, with the film still strained.", "shortest_distance_across_A": "The shortest distance between an atom of the substrate and one of the film.", "interface_dipole_eV": "How far joining raises the film's levels against the substrate's, from where a common vacuum level puts them."}, "search": ["the learned potential PET-MAD, with D3's dispersion, relaxed 32 placings, and has a work of separation of 5.83 J/m² for this one", "BaO₂ ends, before relaxing and in one cell of its face, in O, Ba at 0.7 Å, O at 1.5 Å", "TaN ends, before relaxing and in one cell of its face, in Ta, N at 0.3 Å, Ta at 1.9 Å, N at 2.2 Å"], "other_endings": [], "bonding": "shortest distance across 2.02 Å (Ta–O, the film's atom first); contacts within 1.17 times their covalent radii and 0.7 Å of both atoms' shortest: Ta–O 17.4 per nm² at 2.02–2.07 Å", "structure": {"cell_A": [[-7.581, 0.0, 0.0], [-3.79, -7.581, 0.0], [0.0, 0.0, 46.08]], "symbols": "O Ba O O Ba O O Ba O O Ba O O Ba O O Ba O O Ba O O Ba O O Ba O O Ba O O Ba O O Ba O O Ba O O Ba O O Ba O O Ba O O Ba O O Ba O O Ba O O Ba O O Ba O O Ba O O Ba O O Ba O N Ta N Ta N Ta N Ta N Ta N Ta N Ta N Ta N Ta N Ta N Ta N Ta N Ta N Ta N Ta N Ta N Ta N Ta N Ta N Ta N Ta N Ta N Ta N Ta N Ta N Ta N Ta N Ta N Ta N Ta N Ta N Ta N Ta N Ta N Ta", "substrate_atoms": 72, "positions_from_the_learned_potential_A": [[-3.79, -0.01, 6.53], [-5.69, -1.91, 7.29], [-7.59, -3.8, 8.02], [-5.69, -1.89, 9.92], [-7.58, -3.8, 10.67], [-5.69, -1.9, 11.4], [-3.79, -0.0, 13.32], [-5.69, -1.9, 14.06], [-7.58, -3.79, 14.81], [-5.69, -1.9, 16.73], [-7.58, -3.79, 17.47], [-5.69, -1.9, 18.22], [-3.79, -0.0, 20.13], [-5.68, -1.9, 21.01], [-7.56, -3.78, 21.58], [-5.66, -1.89, 23.79], [-7.58, -3.82, 24.13], [-8.82, -6.47, 26.63], [-7.58, -0.01, 6.53], [-1.9, -1.91, 7.29], [-3.8, -3.8, 8.02], [-1.9, -1.89, 9.92], [-3.79, -3.8, 10.67], [-1.9, -1.9, 11.4], [-0.0, -0.0, 13.32], [-1.9, -1.9, 14.06], [-3.79, -3.79, 14.81], [-1.9, -1.9, 16.73], [-3.79, -3.79, 17.47], [-1.9, -1.9, 18.22], [-0.0, -0.0, 20.13], [-1.9, -1.9, 21.02], [-3.8, -3.78, 21.58], [-1.91, -1.89, 23.6], [-3.75, -3.81, 24.13], [-1.27, -0.32, 26.62], [-3.79, -3.8, 6.53], [-5.69, -5.7, 7.29], [-3.8, -0.01, 8.02], [-5.69, -5.68, 9.92], [-3.79, -0.01, 10.67], [-5.69, -5.69, 11.4], [-3.79, -3.79, 13.32], [-5.69, -5.69, 14.06], [-7.58, -7.58, 14.81], [-5.69, -5.69, 16.73], [-3.79, 0.0, 17.47], [-5.69, -5.69, 18.22], [-3.79, -3.79, 20.13], [-5.68, -5.7, 21.01], [-3.8, -0.01, 21.58], [-5.7, -5.7, 23.58], [-7.57, -7.55, 24.13], [-5.04, -4.84, 26.63], [-7.58, -3.8, 6.53], [-9.48, -5.7, 7.29], [-0.01, -0.01, 8.02], [-9.48, -5.68, 9.92], [-0.0, -0.01, 10.67], [-9.48, -5.69, 11.4], [-7.58, -3.79, 13.32], [-9.48, -5.69, 14.06], [-11.37, -7.58, 14.81], [-9.48, -5.69, 16.73], [0.0, 0.0, 17.47], [-9.48, -5.69, 18.22], [-7.58, -3.79, 20.13], [-9.47, -5.68, 21.0], [-7.56, -0.02, 21.58], [-9.48, -5.67, 23.57], [-3.81, -7.57, 24.12], [-8.85, -3.41, 26.62], [-8.32, -3.38, 39.55], [-6.86, -4.9, 39.3], [-6.26, -3.38, 37.73], [-8.43, -3.38, 37.42], [-7.91, -4.9, 35.82], [-6.3, -3.38, 35.52], [-5.78, -4.89, 33.95], [-7.96, -4.9, 33.63], [-7.45, -3.38, 32.07], [-5.83, -4.89, 31.74], [-9.12, -4.89, 30.17], [-7.49, -3.37, 29.83], [-7.01, -4.9, 28.39], [-5.35, -6.41, 27.88], [-4.52, -1.86, 39.55], [-3.07, -3.38, 39.3], [-2.47, -1.86, 37.73], [-4.64, -1.86, 37.42], [-4.12, -3.38, 35.82], [-2.51, -1.86, 35.52], [-1.99, -3.38, 33.95], [-4.17, -3.38, 33.63], [-3.65, -1.86, 32.07], [-2.04, -3.38, 31.73], [-5.33, -3.38, 30.17], [-3.69, -1.86, 29.82], [-3.22, -3.4, 28.37], [-9.14, -4.9, 27.88], [-0.73, -0.35, 39.55], [-6.86, -1.86, 39.3], [-6.26, -0.35, 37.73], [-0.85, -0.35, 37.42], [-7.91, -1.86, 35.82], [-6.3, -0.35, 35.52], [-5.78, -1.86, 33.95], [-7.96, -1.86, 33.63], [-7.45, -0.35, 32.07], [-5.83, -1.86, 31.73], [-1.53, -1.86, 30.14], [-7.49, -0.36, 29.83], [-6.96, -1.87, 28.31], [-5.33, -3.45, 27.95], [-8.32, -6.41, 39.55], [-3.07, -0.35, 39.3], [-6.26, -6.41, 37.73], [-8.43, -6.41, 37.42], [-4.12, -0.35, 35.82], [-6.3, -6.41, 35.52], [-1.99, -0.35, 33.95], [-4.17, -0.35, 33.63], [-7.45, -6.41, 32.08], [-2.04, -0.35, 31.73], [-5.33, -0.35, 30.17], [-7.48, -6.41, 29.85], [-3.22, -0.33, 28.37], [-1.55, -1.87, 27.85], [-4.52, -4.9, 39.55], [-10.65, -6.41, 39.3], [-2.47, -4.9, 37.73], [-4.64, -4.9, 37.42], [-4.12, -6.41, 35.82], [-2.51, -4.89, 35.52], [-9.57, -6.41, 33.95], [-4.17, -6.41, 33.63], [-3.66, -4.89, 32.08], [-9.62, -6.42, 31.74], [-5.32, -6.42, 30.17], [-3.69, -4.9, 29.85], [-3.22, -6.41, 28.39], [-5.33, -0.28, 27.95]], "relaxed_positions_A": [[-3.79, -0.01, 6.53], [-5.69, -1.91, 7.29], [-7.59, -3.8, 8.02], [-5.69, -1.89, 9.92], [-7.58, -3.8, 10.67], [-5.69, -1.9, 11.4], [-3.79, 0.0, 13.32], [-5.69, -1.9, 14.06], [-7.58, -3.79, 14.81], [-5.69, -1.9, 16.73], [-7.58, -3.79, 17.47], [-5.69, -1.9, 18.22], [-3.79, 0.0, 20.13], [-5.68, -1.9, 20.66], [-7.48, -3.73, 21.6], [-5.06, -1.87, 26.28], [-7.64, -3.95, 24.12], [-8.83, -6.45, 26.37], [-7.58, -0.01, 6.53], [-1.9, -1.91, 7.29], [-3.8, -3.8, 8.02], [-1.9, -1.89, 9.92], [-3.79, -3.8, 10.67], [-1.9, -1.9, 11.4], [0.0, 0.0, 13.32], [-1.9, -1.9, 14.06], [-3.79, -3.79, 14.81], [-1.9, -1.9, 16.73], [-3.79, -3.79, 17.47], [-1.9, -1.9, 18.22], [0.0, 0.0, 20.13], [-1.9, -1.89, 20.99], [-3.88, -3.73, 21.61], [-1.9, -1.89, 23.62], [-3.61, -3.82, 24.21], [-1.32, -0.32, 26.37], [-3.79, -3.8, 6.53], [-5.69, -5.7, 7.29], [-3.8, -0.01, 8.02], [-5.69, -5.68, 9.92], [-3.79, -0.01, 10.67], [-5.69, -5.69, 11.4], [-3.79, -3.79, 13.32], [-5.69, -5.69, 14.06], [-7.58, -7.58, 14.81], [-5.69, -5.69, 16.73], [-3.79, 0.0, 17.47], [-5.69, -5.69, 18.22], [-3.79, -3.79, 20.13], [-5.68, -5.72, 20.94], [-3.88, -0.06, 21.61], [-5.68, -5.83, 23.58], [-7.4, -7.55, 24.22], [-5.04, -4.87, 26.37], [-7.58, -3.8, 6.53], [-9.48, -5.7, 7.29], [-0.01, -0.01, 8.02], [-9.48, -5.68, 9.92], [-0.0, -0.01, 10.67], [-9.48, -5.69, 11.4], [-7.58, -3.79, 13.32], [-9.48, -5.69, 14.06], [-11.37, -7.58, 14.81], [-9.48, -5.69, 16.73], [0.0, 0.0, 17.47], [-9.48, -5.69, 18.22], [-7.58, -3.79, 20.13], [-9.47, -5.65, 20.94], [-7.48, -0.05, 21.6], [-9.48, -5.54, 23.58], [-3.85, -7.43, 24.12], [-8.9, -3.42, 26.37], [-8.36, -3.39, 39.32], [-6.91, -4.9, 39.07], [-6.31, -3.39, 37.5], [-8.48, -3.39, 37.19], [-7.96, -4.9, 35.59], [-6.35, -3.39, 35.29], [-5.83, -4.9, 33.72], [-8.01, -4.9, 33.4], [-7.49, -3.39, 31.83], [-5.87, -4.9, 31.5], [-9.15, -4.91, 29.92], [-7.52, -3.39, 29.59], [-7.02, -4.9, 28.14], [-5.4, -6.38, 27.67], [-4.57, -1.87, 39.32], [-3.11, -3.39, 39.07], [-2.52, -1.87, 37.5], [-4.69, -1.87, 37.19], [-4.17, -3.39, 35.59], [-2.56, -1.87, 35.29], [-2.04, -3.39, 33.72], [-4.22, -3.39, 33.4], [-3.69, -1.87, 31.83], [-2.07, -3.39, 31.5], [-5.36, -3.38, 29.92], [-3.74, -1.87, 29.6], [-3.24, -3.38, 28.14], [-9.19, -4.94, 27.67], [-0.78, -0.35, 39.32], [-6.91, -1.87, 39.07], [-6.31, -0.35, 37.5], [-0.9, -0.35, 37.19], [-7.96, -1.87, 35.59], [-6.35, -0.35, 35.29], [-5.83, -1.87, 33.72], [-8.01, -1.87, 33.4], [-7.49, -0.36, 31.83], [-5.87, -1.87, 31.5], [-1.57, -1.87, 29.91], [-7.52, -0.36, 29.59], [-7.03, -1.87, 28.13], [-5.39, -3.37, 27.66], [-8.36, -6.42, 39.32], [-3.11, -0.35, 39.07], [-6.31, -6.42, 37.5], [-8.48, -6.42, 37.19], [-4.17, -0.35, 35.59], [-6.35, -6.42, 35.29], [-2.04, -0.35, 33.72], [-4.22, -0.35, 33.4], [-7.48, -6.42, 31.83], [-2.07, -0.35, 31.5], [-5.36, -0.36, 29.92], [-7.52, -6.42, 29.6], [-3.24, -0.36, 28.14], [-1.63, -1.87, 27.65], [-4.57, -4.9, 39.32], [-10.7, -6.42, 39.07], [-2.52, -4.9, 37.5], [-4.69, -4.9, 37.19], [-4.17, -6.42, 35.59], [-2.56, -4.9, 35.29], [-9.62, -6.42, 33.72], [-4.22, -6.42, 33.4], [-3.69, -4.9, 31.83], [-9.66, -6.42, 31.5], [-5.36, -6.42, 29.92], [-3.73, -4.9, 29.6], [-3.23, -6.42, 28.14], [-5.39, -0.37, 27.66]], "largest_force_eV_per_A": 0.075}, "notes_on_the_results": {"warnings": ["The joined cell has rearranged, moving an atom of O in BaO₂ by 3.4 Å, and another search could end elsewhere.", "The crystals have begun to react or mix, and the values include that. These atoms have lost at least half of their shortest bonds to their own crystal, and are bonded to the other: 5 O of BaO₂ (from O to Ta)."]}, "run_times": ["structure search with the learned potential PET-MAD and D3 (142 atoms): 545 s on 16 vCPUs (AMD EPYC).", "r²SCAN+rVV10 potentials and edges of a bulk crystal in our DFT code (3 atoms): 4 s on 16 vCPUs (Intel Xeon).", "HSE06 band edges of a bulk crystal in our DFT code (3 atoms): 8 s on 16 vCPUs (AMD EPYC).", "r²SCAN+rVV10 relaxation of a slab in our DFT code, 3 runs (70 to 142 atoms): 45 to 1,606 s each on 16 vCPUs (Intel Xeon).", "r²SCAN+rVV10 single point of a slab in our DFT code, 3 runs (70 to 142 atoms): 87 to 516 s each on 16 vCPUs (Intel Xeon)."]}